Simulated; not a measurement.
{"series": "Reactions of Co(tmeda)Cl2 in the gas: insertion at Co–Cl", "what_changes": "the other molecule", "about": "These values are gathered from the members' own records, and the series may have further members that aren't given here. A pair of members is compared in the methods that have both. The methods disagree on it if two put it in opposite orders, each by more than any stated margin, and it's otherwise too close to tell if one is within that margin. Signs are counted likewise. A percentage is null where the mean size is within the margin. Agreement between methods doesn't show that they're right.", "quantities": [{"quantity": "the reaction's enthalpy at 298 K, in kJ/mol", "methods_and_checks": ["Single points in def2-TZVPD in PySCF, on ωB97X-D3(BJ) structures (or in a few cases ωB97X-V's) that the learned potential OrbMol-v2 proposed, with harmonic thermal terms. Each is one reaction of free molecules in the gas, which was listed by rule, and the pair may react faster in another way. Against measurements on small molecules, ωB97M-V missed three of our five marks. Its reaction enthalpies are off by 7 kJ/mol on average (8%) in 27 cases with no transition metal, which passed, and by 20 (24%) in 14 with one, which missed. Its 16 rates of abstraction are off threefold on average, which passed. Its 12 other rates are off twentyfold, and their changes between like cases by 106%, which missed. The worst are its only two of transition metals: Ti(NMe2)4 with NH3 is ten million times too slow, for no known reason, and Fe(CO)4 with H2, which changes spin, 20,000 times too fast. Its 20 activation energies are off by 7 kJ/mol (42%), which missed. In that order CCSD(T), which lacks that Ti case, is off by 6%, 16%, elevenfold, eightfold and 21%. Four more cases have no calculated rate. Nearly all the rates are of silanes and germanes, and none is of Mo, W, Ru, Rh or Ir, nor of an exchange between centres, a silylation, an addition to an oxo or a transfer of O."], "members": [{"member": "Co(tmeda)Cl2 + SiCl2 → Co(SiCl3)(tmeda)Cl (tmeda is tetramethylethylenediamine, C6H16N2) (Co(tmeda)Cl2 as a quartet) (Co(SiCl3)(tmeda)Cl as a quartet)", "note": "Its own record has doubts.", "ωB97M-V": -125.5, "PW6B95-D3(BJ)": -131.3, "PBE0-D3(BJ)": -147.4, "r²SCAN-D4": -154.3}, {"member": "Co(tmeda)Cl2 + SiF2 → Co(SiClF2)(tmeda)Cl (tmeda is tetramethylethylenediamine, C6H16N2) (Co(tmeda)Cl2 as a quartet) (Co(SiClF2)(tmeda)Cl as a quartet)", "note": "Its own record has doubts.", "ωB97M-V": -111.0, "PW6B95-D3(BJ)": -119.8, "PBE0-D3(BJ)": -134.7, "r²SCAN-D4": -146.9}, {"member": "Co(tmeda)Cl2 + SiH2 → Co(SiH2Cl)(tmeda)Cl (tmeda is tetramethylethylenediamine, C6H16N2) (Co(tmeda)Cl2 as a quartet) (Co(SiH2Cl)(tmeda)Cl as a quartet)", "note": "Its own record has doubts.", "ωB97M-V": -184.0, "PW6B95-D3(BJ)": -194.3, "PBE0-D3(BJ)": -207.5, "r²SCAN-D4": -218.7}], "agreement": {"margin": 4.0, "all methods": {"on_each_member's_sign": {"agree": 3, "disagree": 0}, "on_each_pair's_order": {"agree": 3, "disagree": 0}}, "PW6B95-D3(BJ) against ωB97M-V": {"on_each_member's_sign": {"agree": 3, "disagree": 0}, "on_each_pair's_order": {"agree": 3, "disagree": 0}, "mean_difference": -8.3, "mean_absolute_difference_as_percent_of_the_mean_size": 5.9, "mean_absolute_difference_in_changes_between_members_as_percent_of_their_mean_size": 6.2}, "PBE0-D3(BJ) against ωB97M-V": {"on_each_member's_sign": {"agree": 3, "disagree": 0}, "on_each_pair's_order": {"agree": 3, "disagree": 0}, "mean_difference": -23.0, "mean_absolute_difference_as_percent_of_the_mean_size": 16.4, "mean_absolute_difference_in_changes_between_members_as_percent_of_their_mean_size": 2.5}, "r²SCAN-D4 against ωB97M-V": {"on_each_member's_sign": {"agree": 3, "disagree": 0}, "on_each_pair's_order": {"agree": 3, "disagree": 0}, "mean_difference": -33.1, "mean_absolute_difference_as_percent_of_the_mean_size": 23.6, "mean_absolute_difference_in_changes_between_members_as_percent_of_their_mean_size": 9.7}}}]}